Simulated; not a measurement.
{"property": "nucleation of a metal on a surface: a small cluster, flat against heaped", "metal": "Mo", "atoms": 6, "substrate": "bare Si(100), with buckled dimers (p(2×2))", "series": ["Mo clusters on bare Si(100), with buckled dimers (p(2×2)), by the number of atoms", "Clusters of 6 atoms on bare Si(100), with buckled dimers (p(2×2)), by the metal", "Clusters of 6 Mo atoms, by the substrate"], "slab": "The slab was cut from the bulk crystal, with 7 atomic layers and an H-capped back. The lowest 2 layers and their H are held. Its cell has 72 atoms. The p(2×2) buckling stands in for the real face's closely related c(4×2).", "method": "Plane-wave PAW DFT, with a dipole correction, a 2×2 k-mesh shifted off Γ and 0.03 eV of Gaussian smearing, from which the energies are extrapolated to none. r²SCAN+rVV10 (cutoff 510 eV) chose the structures. PBEsol (510 eV) and rev-vdW-DF2 (510 eV) relaxed those again wherever they give a value, with no wider search. All are on r²SCAN+rVV10's lattice. HSE06+D3(BJ) (510 eV) gives single points on r²SCAN+rVV10's structures. In the DFT code each final energy had a search for lower electronic states with collinear spins, which doesn't try every magnetic order. There is no spin–orbit, zero-point or thermal term, and no vibrations were calculated. The free atom is in each method's lowest state, which needn't be the real atom's.", "search": "The learned potentials PET-MAD-S v1.6.0 and PET-OMat-S v1.0.0 (with D3) and a third one relaxed 638 random, grown and altered starts, some of them as deep as the lone adatom, and any that split or came within 4.3 Å of its periodic image was dropped. r²SCAN+rVV10 at 450 eV on a 1×1 k-mesh shifted off Γ began to relax 34 of their low structures, and went on with 12, of which 4 had the full settings. A potential also chose some of the relaxations' steps, but every structure here ends on DFT's own forces (at most 0.06 eV/Å, or 0.08 in the other relaxed methods).", "definitions": "A cluster is heaped if an atom sits on top of others, or stands over 1.2 Å above one and clearly further from the slab, so an upright one counts. Any other is called flat, and can be tilted, puckered or even three-dimensional. Either may be a saddle. One under which a bond of the slab has parted counts apart, as reacted. Reactions, alloying and defects weren't searched for. But for their difference, the energies are of the lower of flat and heaped, and a positive binding is a gain.", "known_errors": "This method missed our own marks against measurements. In r²SCAN+rVV10, dimers' binding on metals had a median error of 47% (0.09 eV; always guessing the measured median gives 34%), too strong in 6 of 14, with the right sign in 10 of 11 changes over 0.1 eV. Lone atoms' binding, nearly all on metals, had a median error of 26% (0.53 eV; always guessing the measured median gives 15%), too strong in 21 of 26, with the right sign in 48 of 62 changes over 0.1 eV. Whether the flat cluster of six is the lower gave the observed wetting in 50 of 59 pairs, and wrongly said 'wets' in 9 and 'does not wet' in 0, while guessing that metals alone are wetted gets 50. No nitride, silica or passivated face was among these. A search of twice the effort from another seed, on 25 random pairs of this sort, ended over 0.1 eV lower for 8 of 129 structures and as much higher for 1 (by at most 1.2 eV, or 11% of that one's binding against free atoms). It found 6 forms that the first hadn't, and missed 3. With a denser mesh (and a metal one layer thicker) or a wider sheet, the binding per atom of 12 clusters of four against free atoms moved by at most 0.09 eV (2%). Heaped less flat moved by at most 0.11 eV (10% of its mean size), but for one case whose new search missed the lowest heap, by 2.0 eV.", "doubts": ["Some of these results are doubtful; see the notes after them."], "note": "Its flat form's atoms differ in height by 1.9 Å, so that form isn't a level layer.", "energies_eV": {"heaped less flat, for the whole cluster (positive if flat is lower)": {"r²SCAN+rVV10": -0.07, "HSE06+D3(BJ)": -0.1}, "binding per atom, against lone adatoms": {"r²SCAN+rVV10": 0.63, "PBEsol": 0.36, "HSE06+D3(BJ)": 0.87}, "binding of the last atom, against a lone adatom": {"r²SCAN+rVV10": 0.91, "PBEsol": 0.5}, "energy per atom over the bulk metal": {"r²SCAN+rVV10": 1.26, "PBEsol": 1.15}, "binding per atom, against free atoms": {"r²SCAN+rVV10": 4.73, "PBEsol": 5.97, "HSE06+D3(BJ)": 4.63}, "binding against two clusters, of 4 and 2 atoms": {"r²SCAN+rVV10": 0.33, "HSE06+D3(BJ)": 0.33}, "binding against two clusters, of 3 and 3 atoms": {"r²SCAN+rVV10": 1.29, "PBEsol": 1.38}}, "agreement_on_the_sign": {"heaped less flat, for the whole cluster (positive if flat is lower)": "all 2 methods agree", "binding per atom, against lone adatoms": "all 3 methods agree"}, "changes_of_form": ["In PBEsol the flat cluster reacted with the surface.", "In rev-vdW-DF2 the flat cluster reacted with the surface.", "In rev-vdW-DF2 the heaped cluster reacted with the surface.", "Of the heaped structures that r²SCAN+rVV10 followed, 3 reacted with the surface and 2 became flat. So the one that is given may be barely stable, or a saddle."], "reacted_over_the_lowest_intact_in_r²SCAN+rVV10_eV": -1.0, "structures_in_r²SCAN+rVV10": {"surface_cell_ang": [[10.87, 0.0], [0.0, 10.87]], "flat": {"shape": "three-dimensional", "raised_atoms": 0, "distances_between_neighbours_ang": [2.25, 2.34, 2.66, 2.66, 2.67, 2.67, 2.79, 2.79, 3.06, 3.16, 3.16], "each_atom's_nearest_in_the_slab_ang": ["Si 2.60, Si 2.67, Si 2.67, Si 2.84, Si 2.90, Si 2.90", "Si 2.44, Si 2.58, Si 2.58", "Si 2.56, Si 2.56, Si 2.62", "Si 2.45, Si 2.52, Si 2.69", "Si 2.45, Si 2.52, Si 2.69", "Si 2.55, Si 2.56, Si 2.62"], "heights_over_the_clean_slab's_highest_atom_but_H_ang": [-1.16, -1.04, 0.74, 0.75, 0.75, 0.74], "largest_move_of_a_slab_atom_but_H_ang": 0.83, "bader_charge_e": 1.71, "atoms'_Hirshfeld_moments_muB": [-0.1, 0.9, 0.3, 0.6, 0.6, 0.3], "moment_of_the_cell_muB": 4.0, "highest_filled_and_lowest_empty_level_on_the_mesh_from_the_vacuum_eV": [-4.53, -4.33], "binding_within_the_cluster_lifted_off_and_frozen_eV": 11.01, "binding_of_that_frozen_cluster_to_the_slab_eV": 17.3, "distance_to_its_periodic_image_ang": 7.0, "atoms_from_its_middle_ang": ["Mo 0.31 0.31 -1.29", "Mo -1.85 -1.85 -1.17", "Mo -1.55 0.10 0.61", "Mo 0.71 2.30 0.62", "Mo 2.30 0.71 0.62", "Mo 0.10 -1.56 0.61"], "nearest_slab_atoms_ang": ["Si -0.93 -0.92 -3.22", "Si -1.56 2.49 -0.31", "Si 2.49 -1.55 -0.31", "Si 0.43 3.17 -1.73", "Si 3.17 0.43 -1.73", "Si 0.61 -2.30 -1.78", "Si -2.30 0.61 -1.78", "Si -0.33 -4.01 -0.20", "Si -4.01 -0.33 -0.20", "Si 1.33 4.80 -0.17", "Si 4.80 1.33 -0.17", "Si 1.86 1.86 -3.09", "Si -3.64 -3.64 -2.76", "Si 0.50 0.49 -4.41", "Si -2.16 -5.03 -1.46", "Si -5.03 -2.17 -1.46", "Si -2.36 -2.36 -4.35"]}, "heaped": {"shape": "three-dimensional", "raised_atoms": 3, "distances_between_neighbours_ang": [2.3, 2.45, 2.61, 2.62, 2.68, 2.7, 2.7, 2.72, 2.77, 2.94, 2.97, 3.17], "each_atom's_nearest_in_the_slab_ang": ["Si 2.57, Si 2.61, Si 2.62, Si 2.68, Si 2.76, Si 2.81", "Si 2.45, Si 2.51, Si 2.53, Si 2.72, Si 2.77", "Si 2.39, Si 2.44, Si 2.55", "Si 2.52, Si 2.53, Si 2.76", "Si 2.48, Si 2.64, Si 2.80", "Si 2.55, Si 2.62"], "heights_over_the_clean_slab's_highest_atom_but_H_ang": [-1.35, -0.6, 0.61, 0.69, 0.78, 0.98], "largest_move_of_a_slab_atom_but_H_ang": 1.13, "bader_charge_e": 1.43, "atoms'_Hirshfeld_moments_muB": [0.1, 0.1, 0.3, 0.9, 0.1, 0.0], "moment_of_the_cell_muB": 2.0, "highest_filled_and_lowest_empty_level_on_the_mesh_from_the_vacuum_eV": [-4.77, -4.6], "binding_within_the_cluster_lifted_off_and_frozen_eV": 11.51, "binding_of_that_frozen_cluster_to_the_slab_eV": 16.87, "distance_to_its_periodic_image_ang": 7.0, "atoms_from_its_middle_ang": ["Mo 0.21 0.14 -1.54", "Mo -1.97 -1.68 -0.79", "Mo 0.53 2.34 0.43", "Mo 2.07 0.44 0.51", "Mo 0.24 -1.55 0.59", "Mo -1.09 0.32 0.80"], "nearest_slab_atoms_ang": ["Si 0.17 2.88 -1.87", "Si -1.85 2.62 0.01", "Si -1.25 -1.35 -3.10", "Si 2.41 -1.81 -0.58", "Si -2.30 0.70 -1.49", "Si -4.25 -0.66 -0.46", "Si 3.01 0.23 -1.84", "Si 1.02 4.77 -0.21", "Si 1.60 1.57 -3.24", "Si 0.39 -2.52 -1.86", "Si 4.67 1.02 -0.20", "Si -0.66 -4.06 -0.26", "Si 0.15 0.15 -4.41"]}, "reacted": {"shape": "three-dimensional", "distances_between_neighbours_ang": [2.32, 2.68, 2.78, 2.85, 2.93, 2.98, 3.13, 3.21], "each_atom's_nearest_in_the_slab_ang": ["Si 2.44, Si 2.45, Si 2.45, Si 2.53, Si 2.69, Si 2.80", "Si 2.51, Si 2.55, Si 2.55, Si 2.57, Si 2.60, Si 2.65", "Si 2.52, Si 2.53, Si 2.61, Si 2.70, Si 2.74, Si 2.83", "Si 2.48, Si 2.49, Si 2.61, Si 2.77", "Si 2.52, Si 2.58, Si 2.64", "Si 2.35, Si 2.42, Si 2.45, Si 2.45, Si 2.59"], "heights_over_the_clean_slab's_highest_atom_but_H_ang": [-0.03, -0.42, -1.16, 0.47, 1.34, -0.79], "slab_bonds_parted": {"Si–Si": 11}, "largest_move_of_a_slab_atom_but_H_ang": 2.78, "atoms'_Hirshfeld_moments_muB": [0.0, 0.0, 0.0, 0.0, 0.0, 0.0], "moment_of_the_cell_muB": 0.0, "highest_filled_and_lowest_empty_level_on_the_mesh_from_the_vacuum_eV": [-4.62, -4.39], "distance_to_its_periodic_image_ang": 4.7, "atoms_from_its_middle_ang": ["Mo 2.02 -1.44 0.07", "Mo 0.20 1.08 -0.33", "Mo -2.80 0.20 -1.06", "Mo -2.05 2.57 0.57", "Mo -1.85 0.43 1.43", "Mo 4.48 -2.84 -0.69"], "nearest_slab_atoms_ang": ["Si 6.30 -1.39 -1.06", "Si 2.30 -3.83 -0.36", "Si 0.44 -0.59 1.72", "Si 3.19 -1.94 -2.56", "Si 4.40 -0.70 0.50", "Si 1.94 0.03 -1.90", "Si -1.52 2.23 -1.82", "Si 0.05 3.58 -0.31", "Si -4.37 0.62 0.88", "Si 2.72 1.16 0.00", "Si 5.59 -4.35 -2.48", "Si -0.76 -1.34 -0.20", "Si -4.38 2.49 -0.60", "Si -2.46 -1.90 -2.59", "Si 0.20 1.01 -2.98", "Si -4.89 0.87 -2.70", "Si -1.90 5.29 0.04"]}}, "states_in_HSE06+D3(BJ)": {"flat": {"moment_of_the_cell_muB": 4.0, "highest_filled_and_lowest_empty_level_on_the_mesh_from_the_vacuum_eV": [-4.59, -4.13]}, "heaped": {"moment_of_the_cell_muB": 2.0, "highest_filled_and_lowest_empty_level_on_the_mesh_from_the_vacuum_eV": [-4.87, -4.41]}, "clean slab": {"band_edges_from_the_vacuum_on_a_2x2_mesh_through_Gamma_eV": [-5.52, -4.79]}, "D3's_part_of_heaped_less_flat_which_can_jump_with_coordination_eV": 0.04}, "lone_adatom": {"binding_against_the_free_atom_eV": {"r²SCAN+rVV10": 4.1, "PBEsol": 5.61, "rev-vdW-DF2": 4.98, "HSE06+D3(BJ)": 3.76}, "in_r²SCAN+rVV10": {"each_atom's_nearest_in_the_slab_ang": ["Si 2.38, Si 2.38, Si 2.41, Si 2.41, Si 2.50, Si 2.50"], "heights_over_the_clean_slab's_highest_atom_but_H_ang": [0.08], "largest_move_of_a_slab_atom_but_H_ang": 0.54, "bader_charge_e": 0.29, "atoms'_Hirshfeld_moments_muB": [1.1], "moment_of_the_cell_muB": 2.0, "highest_filled_and_lowest_empty_level_on_the_mesh_from_the_vacuum_eV": [-4.81, -4.6]}}, "free_atom's_unpaired_electrons": {"r²SCAN+rVV10": 6.0, "PBEsol": 6.0, "rev-vdW-DF2": 6.0, "HSE06+D3(BJ)": 6.0}, "bulk_metal_cohesive_energy_eV": {"r²SCAN+rVV10": 5.99, "PBEsol": 7.12, "rev-vdW-DF2": 6.76}, "clean_slab_in_r²SCAN+rVV10": {"band_edges_from_the_vacuum_on_a_2x2_mesh_through_Gamma_eV": [-5.36, -4.98]}, "other_runs": "Those of the lone adatom, the clean slab and the other references are in this pair's record of two atoms, and each smaller cluster's in its own.", "notes_on_the_results": {"doubts": ["An atom of the flat cluster of 5 lies 1.1 Å below the slab's highest atom but H, and so in the surface or a hollow of it.", "An atom of the heaped cluster of 5 lies 1.5 Å below the slab's highest atom but H, and so in the surface or a hollow of it.", "An atom of the flat cluster lies 1.2 Å below the slab's highest atom but H, and so in the surface or a hollow of it.", "Under the heaped cluster, a slab atom over 4.5 Å away moved by 1.1 Å, so its energy may include a change of the surface itself.", "An atom of the heaped cluster lies 1.4 Å below the slab's highest atom but H, and so in the surface or a hollow of it.", "The lone adatom is only metastable. A separate search found one that stretches or opens a bond of the surface, and is more strongly bound by 1.54 eV in r²SCAN+rVV10 (27% of its binding).", "With 2, 3, 4, 5 and 6 Mo a reacted structure lies lower in r²SCAN+rVV10, so the intact ones that the energies use are only metastable.", "The program questioned the state or energy of the lone adatom in HSE06+D3(BJ) (changed_filling, dispersion_reference_change), the flat cluster in HSE06+D3(BJ) (dispersion_reference_change), the heaped cluster in HSE06+D3(BJ) (dispersion_reference_change) and the clean slab in HSE06+D3(BJ) (dispersion_reference_change)."]}, "run_times": ["relaxations with a learned potential, and not DFT, 5 runs (78 atoms): 1 to 35 s each on one shared H100.", "search for a cluster's structures on the learned potential PET-MAD-S v1.6.0 (78 atoms): 1,218 s on 8 vCPUs (AMD EPYC).", "search for a cluster's structures on the learned potential PET-OMat-S v1.0.0 (78 atoms): 388 s on 8 vCPUs (Intel Xeon).", "r²SCAN+rVV10 points of a first look at a cluster, in the DFT code, 11 runs (78 atoms): 180 to 424 s each on 8 vCPUs (AMD EPYC, Intel Xeon).", "r²SCAN+rVV10 points of a first look at a cluster (first steps chosen on PET-OMat-S v1.0.0, corrected to them), in the DFT code, 9 runs (78 atoms): 165 to 513 s each on 8 vCPUs (AMD EPYC).", "r²SCAN+rVV10 points of a first look at a cluster (first steps chosen on PET-MAD-S v1.6.0, corrected to them), in the DFT code, 8 runs (78 atoms): 140 to 577 s each on 8 vCPUs (AMD EPYC, Intel Xeon).", "r²SCAN+rVV10 points that relax a cluster, in the DFT code (78 atoms): 138 s on 8 vCPUs (AMD EPYC).", "r²SCAN+rVV10 points that relax a cluster (first steps chosen on PET-OMat-S v1.0.0, corrected to them), in the DFT code, 4 runs (78 atoms): 205 to 795 s each on 8 vCPUs (AMD EPYC).", "r²SCAN+rVV10 points that relax a cluster (first steps chosen on PET-MAD-S v1.6.0, corrected to them), in the DFT code, 3 runs (78 atoms): 233 to 625 s each on 8 vCPUs (AMD EPYC).", "r²SCAN+rVV10 points that relax a cluster, with the search for lower states (first steps chosen on PET-OMat-S v1.0.0, corrected to them), in the DFT code, 2 runs (78 atoms): 364 to 438 s each on 16 vCPUs (AMD EPYC).", "r²SCAN+rVV10 points that relax a cluster, with the search for lower states (first steps chosen on PET-MAD-S v1.6.0, corrected to them), in the DFT code (78 atoms): 247 s on 16 vCPUs (AMD EPYC).", "search for a cluster's structures at the lone adatom's depth, on the learned potential PET-MAD-S v1.6.0, 2 runs (78 atoms): 193 to 212 s each on 16 vCPUs (AMD EPYC).", "search for a cluster's structures at the lone adatom's depth, on the learned potential PET-OMat-S v1.0.0, 2 runs (78 atoms): 104 to 208 s each on 16 vCPUs (AMD EPYC, Intel Xeon).", "r²SCAN+rVV10 points of a first look at a cluster (first steps chosen on PET-MAD-S v1.6.0, corrected to them), in the DFT code, 3 runs (78 atoms): 23 to 47 s each on one H100.", "r²SCAN+rVV10 points of a first look at a cluster (first steps chosen on PET-OMat-S v1.0.0, corrected to them), in the DFT code, 3 runs (78 atoms): 25 to 34 s each on one H100.", "r²SCAN+rVV10 points that relax a cluster (first steps chosen on PET-MAD-S v1.6.0, corrected to them), in the DFT code, 2 runs (78 atoms): 25 to 41 s each on one H100.", "r²SCAN+rVV10 points that relax a cluster (first steps chosen on PET-OMat-S v1.0.0, corrected to them), in the DFT code, 2 runs (78 atoms): 21 to 24 s each on one H100.", "r²SCAN+rVV10 points that relax a cluster, with the search for lower states (first steps chosen on PET-OMat-S v1.0.0, corrected to them), in the DFT code (78 atoms): 38 s on one H100.", "PBEsol points that relax a cluster, with the search for lower states (first steps chosen on PET-OMat-S v1.0.0, corrected to them), in the DFT code, 2 runs (78 atoms): 273 to 386 s each on 16 vCPUs (AMD EPYC).", "rev-vdW-DF2 points that relax a cluster, with the search for lower states (first steps chosen on PET-OMat-S v1.0.0, corrected to them), in the DFT code, 2 runs (78 atoms): 316 to 458 s each on 16 vCPUs (AMD EPYC).", "HSE06+D3(BJ) single point of a cluster on its slab, with the search for lower states, in the DFT code (78 atoms): 62 s on one H200.", "r²SCAN+rVV10 single points of a cluster lifted off its slab, with the search for lower states, in the DFT code, 2 runs (6 atoms): 779 to 1,096 s each on 8 vCPUs (AMD EPYC).", "HSE06+D3(BJ) single point of a cluster on its slab, with the search for lower states, in the DFT code (78 atoms): 41 s on one H100."]}